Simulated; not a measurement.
{"series": "Crystals in Pm-3m with 1 Ni and 1 X in the primitive cell (further candidates)", "what_changes": "the element X, and at times its site or the structure's type", "about": "These values are gathered from the members' own records, and the series may have further members that aren't given here. A pair of members is compared in the methods that have both. The methods disagree on it if two put it in opposite orders, each by more than any stated margin, and it's otherwise too close to tell if one is within that margin. Signs are counted likewise. A percentage is null where the mean size is within the margin. Agreement between methods doesn't show that they're right.", "quantities": [{"quantity": "the mean ρλ at 295 K, in 1e-16 Ω m²", "methods_and_checks": ["Plane-wave PAW DFT, on perfect crystals, each at its functional's own 0 K lattice."], "members": [{"member": "NiBe (space group Pm-3m)", "note": "Its lattice has imaginary harmonic phonons at 295 K in r²SCAN, PBEsol and RPBE, of up to 0.86i meV. Whether the real crystal keeps this structure wasn't calculated.", "r²SCAN": 7.65, "PBEsol": 7.16, "RPBE": 7.32, "r²SCAN with spin–orbit coupling": 7.65, "LAK": 8.64, "TASK": 7.37, "HSE06": 9.01}, {"member": "ScNi (space group Pm-3m)", "note": "In HSE06 the program warned of a possible lower state, with a gap or unpaired spins, though true metals can get that warning too. A search of the primitive cell found one 54 meV an atom lower, with moments of up to 0.69 µB and a lower symmetry than the crystal's. All other HSE06 values here are of the higher state. In HSE06 the lower one's mean ρλ is 9.96e-16 Ω m², or 1.39 times the higher one's. Hybrids tend to overstate metals' magnetism, and no finer mesh was tried, so the real crystal may have no such state.", "r²SCAN": 7.18, "PBEsol": 7.12, "RPBE": 7.46, "r²SCAN with spin–orbit coupling": 7.19, "LAK": 7.15, "TASK": 7.18, "HSE06": 7.19}], "agreement": {"margin": 0.05, "all methods": {"on_each_member's_sign": {"agree": 2, "disagree": 0}, "on_each_pair's_order": {"agree": 0, "disagree": 1}}, "PBEsol against r²SCAN": {"on_each_member's_sign": {"agree": 2, "disagree": 0}, "on_each_pair's_order": {"agree": 0, "disagree": 0, "too_close_to_tell": 1}, "mean_difference": -0.275, "mean_absolute_difference_as_percent_of_the_mean_size": 3.7, "mean_absolute_difference_in_changes_between_members_as_percent_of_their_mean_size": 91.5}, "RPBE against r²SCAN": {"on_each_member's_sign": {"agree": 2, "disagree": 0}, "on_each_pair's_order": {"agree": 0, "disagree": 1}, "mean_difference": -0.025, "mean_absolute_difference_as_percent_of_the_mean_size": 4.1, "mean_absolute_difference_in_changes_between_members_as_percent_of_their_mean_size": 129.8}, "r²SCAN with spin–orbit coupling against r²SCAN": {"on_each_member's_sign": {"agree": 2, "disagree": 0}, "on_each_pair's_order": {"agree": 1, "disagree": 0}, "mean_difference": 0.005, "mean_absolute_difference_as_percent_of_the_mean_size": 0.1, "mean_absolute_difference_in_changes_between_members_as_percent_of_their_mean_size": 2.1}, "LAK against r²SCAN": {"on_each_member's_sign": {"agree": 2, "disagree": 0}, "on_each_pair's_order": {"agree": 1, "disagree": 0}, "mean_difference": 0.48, "mean_absolute_difference_as_percent_of_the_mean_size": 6.9, "mean_absolute_difference_in_changes_between_members_as_percent_of_their_mean_size": 217.0}, "TASK against r²SCAN": {"on_each_member's_sign": {"agree": 2, "disagree": 0}, "on_each_pair's_order": {"agree": 1, "disagree": 0}, "mean_difference": -0.14, "mean_absolute_difference_as_percent_of_the_mean_size": 1.9, "mean_absolute_difference_in_changes_between_members_as_percent_of_their_mean_size": 59.6}, "HSE06 against r²SCAN": {"on_each_member's_sign": {"agree": 2, "disagree": 0}, "on_each_pair's_order": {"agree": 1, "disagree": 0}, "mean_difference": 0.685, "mean_absolute_difference_as_percent_of_the_mean_size": 9.2, "mean_absolute_difference_in_changes_between_members_as_percent_of_their_mean_size": 287.2}}}]}